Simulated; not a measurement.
{"material": "P6₃/mmc NiSb(10-10) on P6₃mc BeO(10-10)", "family": "metals on semiconductors and insulators", "design": {"substrate": "BeO", "film": "NiSb", "fit": 1}, "method": "One abrupt interface between two stoichiometric slabs in vacuum, at 0 K, with the film strained to the substrate. Each crystal was relaxed beforehand in r²SCAN+rVV10 in VASP. The learned potential PET-MAD ranked its faces and endings, and with D3 chose the arrangement, and but for a ferromagnet set the film's thinning and inner displacements and each slab's far face, which DFT holds as they are. r²SCAN+rVV10 in our DFT code (PAW, 480 eV, dipole correction) relaxed up to 6 Å on each side of the interface, and the same atoms of each slab alone, for up to three pairs of endings. The values are those of the pair with the highest work of separation less what its two cuts cost in the potential. Band edges are those of the unstrained bulk crystals in HSE06, plus any spin–orbit shift from r²SCAN in VASP, lined up by the atoms' potentials in each slab's middle, and followed to the interface along any field there.", "check_against_measurements": {"summary": "The barriers were compared with published measurements on 249 pairs, whatever face was measured and with a pair's two barriers related by its measured gap, and were 0.45 eV off for electrons and 0.53 for holes (root mean square), with the largest misses on wide gaps. Their differences between two substrates under one metal beat predicting none, though for electrons only narrowly without the gaps of over 5 eV, but those between two metals on one substrate didn't: they were 0.44 eV off against 0.38, though 70% of those measured at 0.2 eV or more had the right sign. The works were compared with those of 62 pairs, mostly from liquid drops on ceramics or glass and then raised by 28% (the median by which the solid metals' calculated surface energies exceed their liquids' measured surface tensions), and were 0.76 J/m² too high on average, most of all on nitrides, SiC and diamond, and their differences were worse than predicting none (1.04 against 0.54 J/m²). The dipole is unchecked. Where two metals' barriers were calculated to differ by 0.65 eV or more, the measured difference was typically a third of that, so a ranking of metals is the calculation's, and may not hold in real contacts. The 25 electron barriers that were calculated at 0.6 eV or less, with 1.5 eV or more for holes, were 0.5 eV too low on average. About a fifth of the library was added after this comparison: most of its magnets, ordered alloys and semimetals, every crystal of over 24 atoms, and those with Pr, Nd or a noble gas. Eleven electron barriers with those metals, seven of them Cr's, were then 0.77 eV off, or 0.43 without Cr on BN, which was 2.2 eV too low. Three more were stopped unfinished.", "properties": {"electron barrier": {"bar": "missed, with an error in a change of substrate of 0.63 eV, against a bar of 0.40 and 1.31 for predicting no change", "least_change_taken_as_resolved": "0.65 eV"}, "hole barrier": {"bar": "missed, with an error in a change of substrate of 0.80 eV, against a bar of 0.40 and 1.71 for predicting no change", "least_change_taken_as_resolved": "0.8 eV"}}, "failed": {"a barrier's change between two metals on one substrate": "an error of 0.44 eV, against a bar of 0.40 and 0.38 for predicting no change", "work of separation": "an error in a change of 1.04 J/m², against a bar of 0.45 and 0.54 for predicting no change"}}, "known_limit": "Against measurements of liquid metals on crystals with a gap, this method's works of separation did worse than predicting no change. They are those of ideal, clean faces, and can be many times the measured ones, above all on diamond, SiC and nitrides.", "warnings": ["Nothing tests whether the two crystals would react, or whether this interface could be grown. Other faces, endings or oxygen contents can give very different values."], "substrate": {"formula": "BeO", "space_group": "P6_3mc", "lattice_lengths_A": [2.689, 2.689, 4.366], "face": "(10-10)", "cells_in_the_ending": 1, "outer_planes_before_relaxing": "BeO, BeO at 0.8 Å, BeO at 2.3 Å", "hse06_gap_eV": 9.59, "spin_orbit_coupling_included": false, "bare_ionisation_energy_eV": 8.48, "bare_electron_affinity_eV": -1.11}, "film": {"formula": "NiSb", "space_group": "P6_3/mmc", "lattice_lengths_A": [3.915, 3.915, 5.102], "face": "(10-10)", "cells_in_the_ending": 1, "outer_planes_before_relaxing": "Sb, Ni₂ at 1.1 Å, Sb at 2.3 Å", "bare_work_function_eV": 4.77}, "fit": "4 cells of NiSb(10-10) on 7 of BeO(10-10), with [0001] along [1-21-3], in 82.2 Å² and 260 atoms; the film is strained by +3.0% and −0.1% in the plane and −1.1% along its normal", "values": {"electron_barrier_eV": 5.8, "hole_barrier_eV": 3.8, "work_of_separation_J_per_m2": 0.35, "shortest_distance_across_A": 2.79, "interface_dipole_eV": 0.08}, "standard_errors": {}, "definitions": {"electron_barrier_eV": "The substrate's conduction edge less the Fermi level.", "hole_barrier_eV": "The Fermi level less the substrate's valence edge.", "work_of_separation_J_per_m2": "The energy to part the interface into two relaxed slabs, with the film still strained.", "shortest_distance_across_A": "The shortest distance between an atom of the substrate and one of the film.", "interface_dipole_eV": "How far joining raises the film's levels against the substrate's, from where a common vacuum level puts them."}, "search": ["the learned potential PET-MAD, with D3's dispersion, relaxed 32 placings, and has a work of separation of 0.49 J/m² for this one", "BeO ends, before relaxing and in one cell of its face, in BeO, BeO at 0.8 Å, BeO at 2.3 Å", "NiSb ends, before relaxing and in one cell of its face, in Sb, Ni₂ at 1.1 Å, Sb at 2.3 Å"], "other_endings": [], "bonding": "shortest distance across 2.79 Å (Sb–O, the film's atom first); contacts within 1.17 times their covalent radii and 0.7 Å of both atoms' shortest: none", "structure": {"cell_A": [[2.689, 4.366, 0.0], [-13.443, 8.732, 0.0], [0.0, 0.0, 43.2]], "symbols": "Be O Be O Be O Be O Be O Be O Be O Be O Be O Be O Be O Be O Be O Be O Be O Be O Be O Be O Be O Be O Be O Be O Be O Be O Be O Be O Be O Be O Be O Be O Be O Be O Be O Be O Be O Be O Be O Be O Be O Be O Be O Be O Be O Be O Be O Be O Be O Be O Be O Be O Be O Be O Be O Be O Be O Be O Be O Be O Be O Be O Be O Be O Be O Be O Be O Be O Be O Be O Be O Be O Be O Be O Be O Be O Be O Be O Be O Be O Be O Be O Be O Be O Be O Be O Be O Be O Be O Be O Be O Be O Be O Be O Be O Be O Be O Be O Be O Be O Sb Ni Ni Sb Sb Ni Ni Sb Sb Ni Ni Sb Sb Ni Ni Sb Sb Ni Ni Sb Sb Ni Ni Sb Sb Ni Ni Sb Sb Ni Ni Sb Sb Ni Ni Sb Sb Ni Ni Sb Sb Ni Ni Sb Sb Ni Ni Sb Sb Ni Ni Sb Sb Ni Ni Sb Sb Ni Ni Sb Sb Ni Ni Sb", "substrate_atoms": 196, "positions_from_the_learned_potential_A": [[-10.76, 8.59, 7.25], [-10.76, 7.11, 7.03], [-9.41, 10.93, 7.66], [-9.41, 9.27, 7.73], [-12.1, 8.72, 9.35], [-9.41, 11.45, 9.32], [-8.07, 10.93, 10.07], [-8.07, 9.27, 10.08], [-10.75, 8.73, 11.63], [-10.75, 7.08, 11.63], [-9.41, 10.92, 12.41], [-9.41, 9.27, 12.41], [-12.1, 8.73, 13.96], [-9.41, 11.45, 13.96], [-8.07, 10.92, 14.74], [-8.07, 9.27, 14.74], [-10.75, 8.73, 16.29], [-10.75, 7.08, 16.29], [-9.41, 10.92, 17.07], [-9.41, 9.27, 17.07], [-12.1, 8.74, 18.61], [-9.41, 11.45, 18.62], [-10.76, 10.91, 19.33], [-10.75, 9.28, 19.38], [-10.76, 8.75, 20.97], [-10.76, 7.1, 20.97], [-9.41, 10.79, 21.42], [-9.43, 9.3, 21.67], [-8.07, 8.59, 7.25], [-8.07, 7.11, 7.03], [-9.41, 6.56, 7.66], [-6.72, 9.27, 7.73], [-9.41, 8.72, 9.35], [-9.41, 7.09, 9.32], [-8.07, 6.56, 10.07], [-5.38, 9.27, 10.08], [-8.07, 8.73, 11.63], [-8.07, 7.08, 11.63], [-9.41, 6.55, 12.41], [-6.72, 9.27, 12.41], [-9.41, 8.73, 13.96], [-9.41, 7.08, 13.96], [-8.07, 6.55, 14.74], [-5.38, 9.27, 14.74], [-8.07, 8.73, 16.29], [-8.07, 7.08, 16.29], [-9.41, 6.55, 17.07], [-6.72, 9.27, 17.07], [-9.41, 8.74, 18.61], [-9.41, 7.09, 18.62], [-8.06, 10.9, 19.33], [-8.07, 9.27, 19.39], [-8.06, 8.74, 21.02], [-8.08, 7.09, 20.96], [-9.41, 6.41, 21.44], [-6.73, 9.3, 21.67], [-5.38, 4.23, 7.25], [-2.69, 7.11, 7.03], [-4.03, 6.56, 7.66], [-4.04, 4.9, 7.73], [-4.03, 8.72, 9.35], [-4.03, 7.09, 9.32], [-2.69, 6.56, 10.07], [-2.69, 4.9, 10.08], [-5.38, 4.37, 11.63], [-2.69, 7.08, 11.63], [-4.03, 6.55, 12.41], [-4.03, 4.9, 12.41], [-4.03, 8.73, 13.96], [-4.03, 7.08, 13.96], [-2.69, 6.55, 14.74], [-2.69, 4.9, 14.74], [-5.38, 4.37, 16.29], [-2.69, 7.08, 16.29], [-4.03, 6.55, 17.07], [-4.03, 4.9, 17.07], [-6.73, 4.38, 18.62], [-4.03, 7.09, 18.64], [-5.39, 6.54, 19.35], [-5.37, 4.91, 19.4], [-5.4, 4.39, 21.0], [-2.68, 7.1, 20.99], [-4.04, 6.46, 21.44], [-4.02, 4.94, 21.73], [-5.38, 8.59, 7.25], [-5.38, 7.11, 7.03], [-6.72, 6.56, 7.66], [-6.72, 4.9, 7.73], [-6.72, 8.72, 9.35], [-6.72, 7.09, 9.32], [-5.38, 6.56, 10.07], [-5.38, 4.9, 10.08], [-5.38, 8.73, 11.63], [-5.38, 7.08, 11.63], [-6.72, 6.55, 12.41], [-6.72, 4.9, 12.41], [-6.72, 8.73, 13.96], [-6.72, 7.08, 13.96], [-5.38, 6.55, 14.74], [-5.38, 4.9, 14.74], [-5.38, 8.73, 16.29], [-5.38, 7.08, 16.29], [-6.72, 6.55, 17.07], [-6.72, 4.9, 17.07], [-6.72, 8.74, 18.62], [-6.72, 7.09, 18.62], [-8.06, 6.53, 19.35], [-5.38, 9.27, 19.39], [-5.38, 8.75, 21.02], [-5.39, 7.09, 20.99], [-6.74, 6.44, 21.57], [-6.72, 4.92, 21.66], [-2.69, 4.23, 7.25], [-2.69, 2.74, 7.03], [-1.35, 6.56, 7.66], [-1.35, 4.9, 7.73], [-4.03, 4.35, 9.35], [-4.03, 2.72, 9.32], [-2.69, 2.19, 10.07], [-0.0, 4.9, 10.08], [-2.69, 4.37, 11.63], [-2.69, 2.72, 11.63], [-1.34, 6.55, 12.41], [-1.34, 4.9, 12.41], [-4.03, 4.37, 13.96], [-4.03, 2.72, 13.96], [-2.69, 2.18, 14.74], [-0.0, 4.9, 14.74], [-2.69, 4.37, 16.29], [-2.69, 2.72, 16.29], [-1.34, 6.55, 17.07], [-1.34, 4.9, 17.07], [-4.03, 4.38, 18.62], [-4.03, 2.72, 18.63], [-2.68, 6.53, 19.34], [-2.69, 4.91, 19.4], [-2.66, 4.37, 21.01], [-2.68, 2.73, 21.0], [-1.33, 6.41, 21.45], [-1.34, 4.93, 21.68], [-10.76, 12.96, 7.25], [-10.76, 11.48, 7.03], [1.34, 2.2, 7.66], [-12.1, 9.27, 7.73], [1.34, 4.35, 9.35], [1.34, 2.72, 9.32], [-10.76, 10.93, 10.07], [-10.75, 9.27, 10.08], [-10.75, 13.1, 11.63], [-10.75, 11.45, 11.63], [-12.1, 10.92, 12.41], [-12.1, 9.27, 12.41], [1.34, 4.37, 13.96], [1.34, 2.72, 13.96], [-10.75, 10.92, 14.74], [-10.75, 9.27, 14.74], [-10.75, 13.1, 16.29], [-10.75, 11.45, 16.29], [-12.1, 10.92, 17.07], [-12.1, 9.27, 17.07], [1.34, 4.38, 18.62], [1.34, 2.72, 18.62], [-0.01, 2.17, 19.34], [0.0, 0.54, 19.38], [-0.0, 0.02, 21.01], [-10.75, 11.46, 20.97], [-12.1, 10.8, 21.43], [-12.09, 9.3, 21.66], [-0.0, 4.23, 7.25], [-0.0, 2.74, 7.03], [-1.35, 2.2, 7.66], [1.34, 4.9, 7.73], [-1.34, 4.35, 9.35], [-1.35, 2.72, 9.32], [-0.0, 2.19, 10.07], [-0.0, 0.54, 10.08], [-0.0, 4.37, 11.63], [-0.0, 2.72, 11.63], [-1.34, 2.18, 12.41], [1.34, 4.9, 12.41], [-1.34, 4.37, 13.96], [-1.34, 2.72, 13.96], [-0.0, 2.18, 14.74], [-0.0, 0.53, 14.74], [-0.0, 4.37, 16.29], [-0.0, 2.72, 16.29], [-1.34, 2.18, 17.07], [1.34, 4.9, 17.07], [-1.34, 4.37, 18.62], [-1.35, 2.72, 18.62], [-2.68, 2.17, 19.35], [-0.0, 4.91, 19.38], [0.01, 4.38, 21.01], [0.0, 2.73, 20.94], [-1.32, 2.07, 21.54], [1.35, 4.93, 21.65], [-7.6, 10.14, 36.17], [-9.93, 10.16, 35.05], [-11.33, 7.94, 35.05], [-12.31, 10.14, 34.18], [-9.28, 11.24, 32.86], [-11.64, 11.23, 31.83], [-12.97, 9.06, 31.83], [-10.63, 9.05, 30.74], [-7.6, 10.14, 29.58], [-9.95, 10.15, 28.5], [-11.31, 7.95, 28.5], [-12.3, 10.15, 27.47], [-9.28, 11.24, 26.17], [-8.29, 9.05, 25.3], [-9.58, 6.9, 25.24], [-10.61, 9.05, 24.23], [-10.96, 12.33, 36.17], [0.16, 3.61, 35.05], [-1.24, 1.39, 35.05], [-2.22, 3.59, 34.18], [0.8, 4.69, 32.86], [-1.56, 4.68, 31.83], [-2.89, 2.51, 31.83], [-0.54, 2.5, 30.74], [-10.96, 12.33, 29.58], [0.13, 3.6, 28.48], [-1.23, 1.4, 28.48], [-2.23, 3.59, 27.44], [0.78, 4.67, 26.12], [-11.66, 11.2, 25.25], [-12.96, 9.06, 25.3], [-0.56, 2.47, 24.2], [-0.88, 5.78, 36.17], [-3.2, 5.8, 35.05], [-4.61, 3.58, 35.05], [-5.58, 5.78, 34.18], [-2.56, 6.87, 32.86], [-4.92, 6.86, 31.83], [-6.25, 4.69, 31.83], [-3.9, 4.69, 30.74], [-0.88, 5.78, 29.58], [-3.23, 5.78, 28.5], [-4.58, 3.59, 28.5], [-5.59, 5.77, 27.46], [-2.56, 6.87, 26.19], [-1.6, 4.67, 25.22], [-2.89, 2.52, 25.23], [-3.93, 4.67, 24.18], [-4.24, 7.96, 36.17], [-6.56, 7.98, 35.05], [-7.97, 5.76, 35.05], [-8.95, 7.96, 34.18], [-5.92, 9.05, 32.86], [-8.28, 9.05, 31.83], [-9.61, 6.88, 31.83], [-7.27, 6.87, 30.74], [-4.24, 7.96, 29.58], [-6.58, 7.97, 28.48], [-7.94, 5.77, 28.49], [-8.95, 7.95, 27.47], [-5.9, 9.06, 26.13], [-4.92, 6.84, 25.25], [-6.23, 4.7, 25.24], [-7.24, 6.93, 24.19]], "relaxed_positions_A": [[-10.76, 8.59, 7.25], [-10.76, 7.11, 7.03], [-9.41, 10.93, 7.66], [-9.41, 9.27, 7.73], [-12.1, 8.72, 9.35], [-9.41, 11.45, 9.32], [-8.07, 10.93, 10.07], [-8.07, 9.27, 10.08], [-10.75, 8.73, 11.63], [-10.75, 7.08, 11.63], [-9.41, 10.92, 12.41], [-9.41, 9.27, 12.41], [-12.1, 8.73, 13.96], [-9.41, 11.45, 13.96], [-8.07, 10.92, 14.74], [-8.07, 9.27, 14.74], [-10.75, 8.73, 16.29], [-10.75, 7.08, 16.29], [-9.41, 10.92, 17.07], [-9.41, 9.27, 17.07], [-12.1, 8.74, 18.63], [-9.41, 11.45, 18.62], [-10.76, 10.91, 19.35], [-10.75, 9.27, 19.38], [-10.76, 8.75, 21.01], [-10.75, 7.09, 20.98], [-9.41, 10.79, 21.47], [-9.41, 9.3, 21.66], [-8.07, 8.59, 7.25], [-8.07, 7.11, 7.03], [-9.41, 6.56, 7.66], [-6.72, 9.27, 7.73], [-9.41, 8.72, 9.35], [-9.41, 7.09, 9.32], [-8.07, 6.56, 10.07], [-5.38, 9.27, 10.08], [-8.07, 8.73, 11.63], [-8.07, 7.08, 11.63], [-9.41, 6.55, 12.41], [-6.72, 9.27, 12.41], [-9.41, 8.73, 13.96], [-9.41, 7.08, 13.96], [-8.07, 6.55, 14.74], [-5.38, 9.27, 14.74], [-8.07, 8.73, 16.29], [-8.07, 7.08, 16.29], [-9.41, 6.55, 17.07], [-6.72, 9.27, 17.07], [-9.41, 8.74, 18.63], [-9.41, 7.09, 18.62], [-8.06, 10.9, 19.35], [-8.07, 9.27, 19.38], [-8.06, 8.74, 21.04], [-8.07, 7.09, 20.97], [-9.41, 6.42, 21.49], [-6.72, 9.3, 21.68], [-5.38, 4.23, 7.25], [-2.69, 7.11, 7.03], [-4.03, 6.56, 7.66], [-4.04, 4.9, 7.73], [-4.03, 8.72, 9.35], [-4.03, 7.09, 9.32], [-2.69, 6.56, 10.07], [-2.69, 4.9, 10.08], [-5.38, 4.37, 11.63], [-2.69, 7.08, 11.63], [-4.03, 6.55, 12.41], [-4.03, 4.9, 12.41], [-4.03, 8.73, 13.96], [-4.03, 7.08, 13.96], [-2.69, 6.55, 14.74], [-2.69, 4.9, 14.74], [-5.38, 4.37, 16.29], [-2.69, 7.08, 16.29], [-4.03, 6.55, 17.07], [-4.03, 4.9, 17.07], [-6.73, 4.38, 18.63], [-4.03, 7.08, 18.63], [-5.39, 6.54, 19.37], [-5.38, 4.9, 19.38], [-5.39, 4.39, 21.02], [-2.68, 7.09, 20.99], [-4.04, 6.45, 21.47], [-4.03, 4.94, 21.65], [-5.38, 8.59, 7.25], [-5.38, 7.11, 7.03], [-6.72, 6.56, 7.66], [-6.72, 4.9, 7.73], [-6.72, 8.72, 9.35], [-6.72, 7.09, 9.32], [-5.38, 6.56, 10.07], [-5.38, 4.9, 10.08], [-5.38, 8.73, 11.63], [-5.38, 7.08, 11.63], [-6.72, 6.55, 12.41], [-6.72, 4.9, 12.41], [-6.72, 8.73, 13.96], [-6.72, 7.08, 13.96], [-5.38, 6.55, 14.74], [-5.38, 4.9, 14.74], [-5.38, 8.73, 16.29], [-5.38, 7.08, 16.29], [-6.72, 6.55, 17.07], [-6.72, 4.9, 17.07], [-6.72, 8.74, 18.63], [-6.72, 7.09, 18.62], [-8.06, 6.53, 19.37], [-5.38, 9.27, 19.38], [-5.38, 8.75, 21.05], [-5.39, 7.09, 20.99], [-6.73, 6.43, 21.57], [-6.72, 4.92, 21.66], [-2.69, 4.23, 7.25], [-2.69, 2.74, 7.03], [-1.35, 6.56, 7.66], [-1.35, 4.9, 7.73], [-4.03, 4.35, 9.35], [-4.03, 2.72, 9.32], [-2.69, 2.19, 10.07], [0.0, 4.9, 10.08], [-2.69, 4.37, 11.63], [-2.69, 2.72, 11.63], [-1.34, 6.55, 12.41], [-1.34, 4.9, 12.41], [-4.03, 4.37, 13.96], [-4.03, 2.72, 13.96], [-2.69, 2.18, 14.74], [0.0, 4.9, 14.74], [-2.69, 4.37, 16.29], [-2.69, 2.72, 16.29], [-1.34, 6.55, 17.07], [-1.34, 4.9, 17.07], [-4.03, 4.38, 18.63], [-4.03, 2.72, 18.63], [-2.69, 6.54, 19.36], [-2.69, 4.9, 19.38], [-2.67, 4.38, 21.03], [-2.68, 2.72, 21.0], [-1.34, 6.42, 21.49], [-1.34, 4.93, 21.68], [-10.76, 12.96, 7.25], [-10.76, 11.48, 7.03], [1.34, 2.2, 7.66], [-12.1, 9.27, 7.73], [1.34, 4.35, 9.35], [1.34, 2.72, 9.32], [-10.76, 10.93, 10.07], [-10.75, 9.27, 10.08], [-10.75, 13.1, 11.63], [-10.75, 11.45, 11.63], [-12.1, 10.92, 12.41], [-12.1, 9.27, 12.41], [1.34, 4.37, 13.96], [1.34, 2.72, 13.96], [-10.75, 10.92, 14.74], [-10.75, 9.27, 14.74], [-10.75, 13.1, 16.29], [-10.75, 11.45, 16.29], [-12.1, 10.92, 17.07], [-12.1, 9.27, 17.07], [1.34, 4.38, 18.63], [1.34, 2.72, 18.62], [-0.0, 2.17, 19.36], [-0.0, 0.54, 19.38], [-0.0, 0.02, 21.04], [-10.75, 11.46, 20.98], [-12.1, 10.8, 21.48], [-12.1, 9.3, 21.66], [-0.0, 4.23, 7.25], [-0.0, 2.74, 7.03], [-1.35, 2.2, 7.66], [1.34, 4.9, 7.73], [-1.34, 4.35, 9.35], [-1.35, 2.72, 9.32], [-0.0, 2.19, 10.07], [0.0, 0.54, 10.08], [0.0, 4.37, 11.63], [0.0, 2.72, 11.63], [-1.34, 2.18, 12.41], [1.34, 4.9, 12.41], [-1.34, 4.37, 13.96], [-1.34, 2.72, 13.96], [0.0, 2.18, 14.74], [0.0, 0.53, 14.74], [0.0, 4.37, 16.29], [0.0, 2.72, 16.29], [-1.34, 2.18, 17.07], [1.34, 4.9, 17.07], [-1.34, 4.38, 18.63], [-1.35, 2.72, 18.62], [-2.68, 2.17, 19.37], [-0.0, 4.91, 19.38], [0.0, 4.38, 21.04], [0.0, 2.72, 20.96], [-1.33, 2.06, 21.55], [1.34, 4.92, 21.67], [-7.61, 10.12, 36.41], [-9.93, 10.13, 35.3], [-11.34, 7.91, 35.3], [-12.32, 10.12, 34.42], [-9.29, 11.21, 33.1], [-11.65, 11.2, 32.07], [-12.98, 9.03, 32.07], [-10.64, 9.03, 30.98], [-7.61, 10.12, 29.82], [-9.95, 10.13, 28.74], [-11.32, 7.92, 28.75], [-12.31, 10.13, 27.7], [-9.29, 11.21, 26.39], [-8.3, 9.02, 25.53], [-9.59, 6.87, 25.47], [-10.64, 9.0, 24.43], [-10.97, 12.3, 36.41], [0.15, 3.58, 35.3], [-1.25, 1.36, 35.3], [-2.23, 3.57, 34.42], [0.79, 4.66, 33.1], [-1.57, 4.65, 32.07], [-2.9, 2.48, 32.07], [-0.55, 2.48, 30.98], [-10.97, 12.3, 29.82], [0.12, 3.58, 28.73], [-1.23, 1.37, 28.73], [-2.24, 3.56, 27.7], [0.78, 4.65, 26.36], [-11.67, 11.17, 25.47], [-12.97, 9.03, 25.53], [-0.56, 2.48, 24.39], [-0.89, 5.75, 36.41], [-3.21, 5.77, 35.3], [-4.61, 3.55, 35.3], [-5.59, 5.75, 34.42], [-2.57, 6.84, 33.1], [-4.93, 6.83, 32.07], [-6.26, 4.67, 32.07], [-3.91, 4.66, 30.98], [-0.89, 5.75, 29.82], [-3.23, 5.76, 28.75], [-4.6, 3.56, 28.75], [-5.59, 5.76, 27.7], [-2.57, 6.84, 26.4], [-1.59, 4.65, 25.51], [-2.88, 2.5, 25.49], [-3.93, 4.63, 24.42], [-4.25, 7.93, 36.41], [-6.57, 7.95, 35.3], [-7.98, 5.73, 35.3], [-8.95, 7.93, 34.42], [-5.93, 9.02, 33.1], [-8.29, 9.02, 32.07], [-9.62, 6.85, 32.07], [-7.27, 6.84, 30.98], [-4.25, 7.93, 29.82], [-6.6, 7.94, 28.73], [-7.95, 5.74, 28.73], [-8.97, 7.92, 27.7], [-5.92, 9.02, 26.36], [-4.93, 6.8, 25.48], [-6.25, 4.67, 25.51], [-7.25, 6.87, 24.39]], "largest_force_eV_per_A": 0.076}, "run_times": ["structure search with the learned potential PET-MAD and D3 (260 atoms): 1,118 s on 16 vCPUs (AMD EPYC).", "r²SCAN+rVV10 potentials and edges of a bulk crystal in our DFT code (4 atoms): 3 s on 16 vCPUs (AMD EPYC).", "HSE06 band edges of a bulk crystal in our DFT code (4 atoms): 4 s on 16 vCPUs (AMD EPYC).", "r²SCAN+rVV10 relaxation of a slab in our DFT code, 3 runs (64 to 260 atoms): 45 to 1,499 s each on 16 vCPUs (AMD EPYC).", "r²SCAN+rVV10 single point of a slab in our DFT code, 3 runs (64 to 260 atoms): 98 to 383 s each on 16 vCPUs (AMD EPYC, Intel Xeon)."]}